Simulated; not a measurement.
{"material": "Pm-3m RbGeI₃(100) on P3₁21 BaZnO₂(01-12)", "family": "junctions of semiconductors and insulators", "design": {"substrate": "BaZnO2", "film": "RbGeI3", "fit": 1}, "method": "One abrupt interface between two stoichiometric slabs in vacuum, at 0 K, with the film strained to the substrate. Indices are on the axes of each space group's standard setting. Each crystal was relaxed beforehand in r²SCAN+rVV10 in VASP. The learned potential PET-MAD ranked its faces and endings, and with D3 chose the arrangement, and but for magnetic metals and some other magnets set the film's thinning and inner displacements and each slab's far face, which DFT holds as they are. r²SCAN+rVV10 in our DFT code (PAW, 480 eV, dipole correction) relaxed up to 6 Å on each side of the interface, and the same atoms of each slab alone, for up to three pairs of endings. The values are those of the pair with the highest work of separation less the cost of its two cuts, which is the potential's less what the bare slabs gain in DFT. A further search with PET-MAD and D3 then tried RbGeI₃(100) with further neutral cuts. Its best pair of endings was relaxed in the same way, with its next if that was within 0.5 J/m², unless the potential put them over 1.5 J/m² behind the first search's best. They're ranked against single points of the first search's leading pair on that build, whose relaxed bare substrate they use where they share it. In that ranking the cuts' costs are from the bare slabs' DFT energies. Any lead of under 0.4 J/m² then counts as a tie, as does one against a further pair that rests on the cost of a slab whose two faces are unlike. Band edges are those of the unstrained bulk crystals in HSE06, plus any spin–orbit shift, lined up by the atoms' potentials in each slab's middle, and followed to the interface along any field there. The spin–orbit shifts of BaZnO₂ and RbGeI₃ are from r²SCAN in VASP. A bare slab's levels follow its field only until a band edge reaches the Fermi level, but the dipole follows it all the way, as the joined cell's levels do.", "check_against_measurements": {"summary": "The valence offsets were compared with published measurements on 103 pairs, whatever face was measured, and the conduction offsets on 40, many of them derived from measured gaps. They were 0.91 and 0.93 eV off (root mean square). Half of the valence offsets were within 0.38 eV, but 19 missed by over 1 eV, and the worst by 3.9 eV. Sorted afterwards, those with a face that is said to be made neutral by a partly filled plane, or with a warning of a field, did no better than predicting no change, and those with a gap of over 6 eV were about 1.2 eV off. The work and the dipole are unchecked. About a fifth of the library was added after this comparison: most of its magnets, ordered alloys and semimetals, every crystal of over 24 atoms, and those with Pr, Nd or a noble gas.", "properties": {"valence offset": {"bar": "missed, with a mean error in a change of 0.92 eV, against a bar of 0.35 and 1.76 for predicting no change", "least_change_taken_as_resolved": "0.95 eV"}, "conduction offset": {"bar": "missed, with a mean error in a change of 0.70 eV, against a bar of 0.35 and 1.42 for predicting no change", "least_change_taken_as_resolved": "0.95 eV"}}}, "warnings": ["Nothing tests how far the two crystals would react in time, or whether this interface could be grown. Other faces, endings or oxygen contents can give very different values."], "caution": "Some of these results are doubtful; see the notes after them.", "substrate": {"formula": "BaZnO2", "space_group": "P3_121", "lattice_lengths_A": [5.863, 5.863, 6.701], "face": "(01-12)", "cells_in_the_ending": 1, "outer_planes_before_relaxing": "O, O at 0.3 Å, Ba₃Zn₂O at 1.2 Å, ZnO at 1.5 Å (the cut goes through a plane of O₂, and leaves it partly filled, with O)", "on_the_relaxed_bare_face": "each element's outermost atom lies at a depth of 0.0 Å for O, 0.8 Å for Ba and 1.1 Å for Zn", "hse06_gap_eV": 3.98, "r2scan_rvv10_gap_without_spin_orbit_coupling_eV": 2.83, "spin_orbit_coupling_included": true, "bare_ionisation_energy_eV": 5.96, "bare_electron_affinity_eV": 1.98}, "film": {"formula": "RbGeI3", "space_group": "Pm-3m", "lattice_lengths_A": [5.826, 5.826, 5.826], "face": "(100)", "cells_in_the_ending": 2, "outer_planes_before_relaxing": "Ge₂I₄, Rb₂I₂ at 2.9 Å", "on_the_relaxed_bare_face": "each element's outermost atom lies at a depth of 0.0 Å for I, 0.4 Å for Ge and 2.6 Å for Rb", "note": "The lattice lengths are the unstrained crystal's, and the bare levels the strained film's.", "hse06_gap_eV": 0.36, "r2scan_rvv10_gap_without_spin_orbit_coupling_eV": 0.32, "spin_orbit_coupling_included": true, "bare_ionisation_energy_eV": null, "bare_electron_affinity_eV": null}, "fit": "2 cells of RbGeI₃(100) on 1 of BaZnO₂(01-12), with [001] along [2-1-10], in 71.3 Å² and 124 atoms; the film is strained by +4.4% and +0.6% in the plane and −0.6% along its normal", "values": {"valence_offset_eV": 3.71, "conduction_offset_eV": 0.09, "work_of_separation_J_per_m2": 1.26, "shortest_distance_across_A": 1.81, "interface_dipole_eV": 2.89, "alignment": "between types I and II, as the two conduction edges are nearly level"}, "standard_errors": {}, "definitions": {"valence_offset_eV": "The film's valence edge less the substrate's.", "conduction_offset_eV": "The film's conduction edge less the substrate's.", "work_of_separation_J_per_m2": "The energy to part the interface into two relaxed slabs, with the film still strained.", "shortest_distance_across_A": "The shortest distance between an atom of the substrate and one of the film.", "interface_dipole_eV": "How far joining raises the film's levels against the substrate's, from where a common vacuum level puts them."}, "search": ["the learned potential PET-MAD, with D3's dispersion, relaxed 32 placings in its first search and 32 more in its further one, and has a work of separation of 1.26 J/m² for the reported placing", "BaZnO₂ ends, before relaxing and in one cell of its face, in O, O at 0.3 Å, Ba₃Zn₂O at 1.2 Å, ZnO at 1.5 Å (the cut goes through a plane of O₂, and leaves it partly filled, with O)", "RbGeI₃ ends, before relaxing and in 2 cells of its face, in Ge₂I₄, Rb₂I₂ at 2.9 Å"], "other_endings": ["in the same functional, on the earlier build, with RbGeI₃ ending in GeI₂, Rb₂I₂ at 2.9 Å, which ranks 0.44 J/m² behind: valence offset +2.08 eV, conduction offset −1.54 eV, dipole +1.10 eV and work of separation 0.84 J/m², with a bare ionisation energy of 5.00 eV for RbGeI₃ and Ge–O nearest across (its joined cell's furthest atom, of I, moved 3.43 Å; less sure, for a rearranged joined cell and a slab that may have changed form)", "in the potential alone with RbGeI₃ ending in Rb₂I₂, Ge₂I₄ at 2.9 Å, from a further search, which ranks 0.78 J/m² behind there; it didn't go on to DFT"], "bonding": "shortest distance across 1.81 Å (Ge–O, the film's atom first); contacts within 1.17 times their covalent radii and 0.7 Å of both atoms' shortest: Ge–O 2.8 per nm² at 1.81–1.87 Å, I–Zn 2.8 per nm² at 2.70–2.91 Å, I–Ba 2.8 per nm² at 3.63–3.72 Å", "structure": {"cell_A": [[5.863, 0.0, 0.0], [0.0, 12.166, 0.0], [0.0, 0.0, 56.0]], "symbols": "O O Zn O Ba Ba Zn Ba O Zn O O O O Zn O Ba Ba Zn Ba O Zn O O O O Zn O Ba Ba Zn Ba O Zn O O O O Zn O Ba Ba Zn Ba O Zn O O O O Zn O Ba Ba Zn Ba O Zn O O O O Zn O Ba Ba Zn Ba O Zn O O O O Zn O Ba Ba Zn Ba O Zn O O Rb I Rb I Ge I I Ge I I Rb I Rb I Ge I I Ge I I Rb I Rb I Ge I I Ge I I Rb I Rb I Ge I I Ge I I", "substrate_atoms": 84, "positions_from_the_learned_potential_A": [[5.49, 4.65, 7.2], [2.18, 8.6, 7.52], [3.78, 8.88, 8.28], [4.27, 2.1, 8.29], [0.95, 2.71, 7.99], [0.94, 6.5, 8.1], [3.62, 0.43, 8.51], [0.9, 10.53, 8.33], [4.14, 10.84, 8.48], [4.16, 4.15, 8.36], [2.49, 4.56, 9.19], [5.13, 8.23, 9.37], [1.94, 0.64, 9.57], [5.36, 4.19, 10.21], [1.23, 4.69, 10.76], [1.28, 10.14, 10.9], [3.9, 10.46, 11.13], [3.81, 2.37, 11.0], [0.51, 8.39, 10.97], [3.97, 6.27, 10.99], [1.33, 6.69, 11.1], [1.19, 12.14, 11.2], [5.35, 0.36, 11.97], [2.12, 3.97, 12.3], [5.04, 8.65, 12.5], [2.42, 0.03, 12.84], [4.15, 0.46, 13.56], [4.26, 5.89, 13.65], [1.01, 6.25, 13.75], [0.9, 10.25, 13.79], [3.43, 4.17, 13.79], [1.01, 2.09, 13.82], [4.26, 2.44, 13.92], [4.15, 7.88, 14.01], [2.42, 8.31, 14.73], [5.04, 11.86, 15.07], [2.11, 4.41, 15.3], [5.35, 7.96, 15.63], [1.22, 8.39, 16.35], [1.33, 1.66, 16.45], [3.94, 2.01, 16.55], [3.84, 6.01, 16.58], [0.5, 12.1, 16.58], [3.94, 10.02, 16.62], [1.33, 10.37, 16.72], [1.22, 3.64, 16.81], [5.35, 4.07, 17.53], [2.11, 7.62, 17.87], [5.04, 0.17, 18.09], [2.42, 3.72, 18.43], [4.15, 4.15, 19.15], [4.26, 9.59, 19.24], [1.01, 9.94, 19.34], [0.9, 1.78, 19.38], [3.43, 7.86, 19.38], [1.01, 5.78, 19.41], [4.26, 6.14, 19.51], [4.15, 11.57, 19.61], [2.42, 12.0, 20.33], [5.04, 3.38, 20.66], [2.11, 8.07, 20.89], [5.38, 11.66, 21.18], [1.2, 12.05, 21.98], [1.33, 5.33, 22.08], [3.92, 5.65, 22.12], [3.8, 9.76, 22.11], [0.51, 3.64, 22.22], [3.91, 1.55, 22.02], [1.29, 1.89, 22.27], [1.19, 7.33, 22.42], [5.25, 7.7, 22.94], [1.97, 11.35, 23.61], [5.18, 3.91, 23.84], [2.3, 7.48, 24.08], [4.1, 7.96, 24.49], [4.25, 1.16, 24.53], [0.96, 1.41, 24.81], [0.88, 5.56, 25.2], [3.58, 11.59, 24.89], [1.0, 9.46, 25.29], [4.41, 9.92, 24.74], [4.07, 3.0, 25.08], [2.41, 3.45, 25.88], [5.0, 7.29, 26.1], [5.65, 11.85, 48.0], [2.68, 8.81, 48.8], [5.65, 5.76, 48.0], [2.7, 2.73, 48.8], [2.66, 8.8, 45.95], [2.71, 11.85, 45.71], [5.65, 8.81, 45.74], [2.72, 2.72, 45.95], [2.72, 5.77, 45.71], [5.63, 2.72, 45.74], [5.65, 11.85, 42.81], [2.71, 8.81, 42.81], [5.65, 5.77, 42.81], [2.71, 2.73, 42.81], [2.71, 8.81, 39.91], [2.71, 11.85, 39.91], [5.65, 8.81, 39.91], [2.71, 2.73, 39.91], [2.71, 5.77, 39.91], [5.65, 2.73, 39.91], [5.65, 11.85, 37.02], [2.71, 8.81, 37.02], [5.65, 5.77, 37.02], [2.71, 2.73, 37.02], [2.71, 8.81, 34.12], [2.71, 11.85, 34.12], [5.65, 8.81, 34.12], [2.71, 2.73, 34.12], [2.71, 5.77, 34.12], [5.65, 2.73, 34.12], [5.59, 11.85, 31.64], [2.77, 8.91, 31.27], [5.65, 5.96, 31.59], [2.69, 2.52, 31.15], [3.89, 8.17, 27.23], [2.56, 11.9, 27.39], [5.84, 9.11, 28.76], [2.48, 3.15, 27.72], [2.51, 5.87, 28.56], [5.39, 3.06, 27.67]], "relaxed_positions_A": [[5.49, 4.65, 7.2], [2.18, 8.6, 7.52], [3.78, 8.88, 8.28], [4.27, 2.1, 8.29], [0.95, 2.71, 7.99], [0.94, 6.5, 8.1], [3.62, 0.43, 8.51], [0.9, 10.53, 8.33], [4.14, 10.84, 8.48], [4.16, 4.15, 8.36], [2.49, 4.56, 9.19], [5.13, 8.23, 9.37], [1.94, 0.64, 9.57], [5.36, 4.19, 10.21], [1.23, 4.69, 10.76], [1.28, 10.14, 10.9], [3.9, 10.46, 11.13], [3.81, 2.37, 11.0], [0.51, 8.39, 10.97], [3.97, 6.27, 10.99], [1.33, 6.69, 11.1], [1.19, 12.14, 11.2], [5.35, 0.36, 11.97], [2.12, 3.97, 12.3], [5.04, 8.65, 12.5], [2.42, 0.03, 12.84], [4.15, 0.46, 13.56], [4.26, 5.89, 13.65], [1.01, 6.25, 13.75], [0.9, 10.25, 13.79], [3.43, 4.17, 13.79], [1.01, 2.09, 13.82], [4.26, 2.44, 13.92], [4.15, 7.88, 14.01], [2.42, 8.31, 14.73], [5.04, 11.86, 15.07], [2.11, 4.41, 15.3], [5.35, 7.96, 15.63], [1.22, 8.39, 16.35], [1.33, 1.66, 16.45], [3.94, 2.01, 16.55], [3.84, 6.01, 16.58], [0.5, 12.1, 16.58], [3.94, 10.02, 16.62], [1.33, 10.37, 16.72], [1.22, 3.64, 16.81], [5.35, 4.07, 17.53], [2.11, 7.62, 17.87], [5.04, 0.17, 18.09], [2.42, 3.72, 18.43], [4.15, 4.15, 19.15], [4.26, 9.59, 19.24], [1.01, 9.94, 19.34], [0.9, 1.78, 19.38], [3.43, 7.86, 19.38], [1.01, 5.78, 19.41], [4.26, 6.14, 19.51], [4.15, 11.57, 19.61], [2.42, 12.0, 20.33], [5.04, 3.38, 20.66], [2.1, 8.07, 20.89], [5.38, 11.66, 21.18], [1.21, 12.05, 21.98], [1.33, 5.34, 22.05], [3.92, 5.66, 22.12], [3.8, 9.76, 22.12], [0.5, 3.64, 22.22], [3.91, 1.55, 22.03], [1.29, 1.89, 22.27], [1.19, 7.33, 22.42], [5.25, 7.7, 22.94], [1.99, 11.35, 23.6], [5.16, 3.91, 23.83], [2.3, 7.47, 24.07], [4.1, 7.96, 24.5], [4.27, 1.16, 24.52], [0.97, 1.39, 24.82], [0.87, 5.55, 25.2], [3.6, 11.59, 24.91], [1.01, 9.46, 25.28], [4.43, 9.92, 24.72], [4.08, 3.0, 25.09], [2.39, 3.44, 25.85], [5.02, 7.31, 26.1], [5.65, 11.86, 47.99], [2.68, 8.82, 48.78], [5.65, 5.78, 47.99], [2.7, 2.74, 48.78], [2.66, 8.82, 45.93], [2.71, 11.86, 45.69], [5.65, 8.82, 45.72], [2.72, 2.73, 45.93], [2.72, 5.78, 45.69], [5.63, 2.74, 45.72], [5.64, 11.86, 42.79], [2.71, 8.82, 42.79], [5.64, 5.78, 42.79], [2.71, 2.74, 42.79], [2.71, 8.82, 39.89], [2.71, 11.86, 39.89], [5.64, 8.82, 39.89], [2.71, 2.74, 39.89], [2.71, 5.78, 39.89], [5.64, 2.74, 39.89], [5.64, 11.86, 37.0], [2.71, 8.82, 37.0], [5.64, 5.78, 37.0], [2.71, 2.74, 37.0], [2.71, 8.82, 34.1], [2.71, 11.86, 34.1], [5.64, 8.82, 34.1], [2.71, 2.74, 34.1], [2.71, 5.78, 34.1], [5.64, 2.74, 34.1], [5.61, 11.85, 31.68], [2.77, 8.9, 31.25], [5.65, 5.96, 31.63], [2.67, 2.55, 31.13], [3.9, 8.2, 27.22], [2.59, 11.89, 27.4], [5.85, 9.12, 28.75], [2.48, 3.15, 27.7], [2.53, 5.87, 28.51], [5.39, 3.03, 27.7]], "largest_force_eV_per_A": 0.048}, "notes_on_the_results": {"warnings": ["BaZnO₂'s bare levels, and so the dipole, are those of its partly filled plane, and may be far from a real surface's. So may the line-up, where the crystals hardly bond.", "The slab of RbGeI₃ carries a field, by which its levels are put 0.20 eV higher at the interface than in its middle. The values are less sure for that.", "The joined cell has rearranged, moving an atom of Ge in RbGeI₃ by 1.7 Å, and another search could end elsewhere.", "The crystals have begun to react or mix, and the values include that. These atoms have lost at least half of their shortest bonds to their own crystal, and are bonded to the other: 1 Ge of RbGeI₃ (from I to O) and 1 I of RbGeI₃ (from Ge to Ba).", "The comparison with measurements was made on an earlier build than this pair's runs, and wasn't repeated on theirs."], "why_null": "Values of bare_ionisation_energy_eV and bare_electron_affinity_eV that aren't known to be sound are left out."}, "run_times": ["structure search with the learned potential PET-MAD and D3 (124 atoms): 336 s on 16 vCPUs (AMD EPYC).", "r²SCAN+rVV10 potentials and edges of a bulk crystal in our DFT code, 2 runs (5 to 12 atoms): 10 to 12 s each on 16 vCPUs (Intel Xeon).", "HSE06 band edges of a bulk crystal in our DFT code, 2 runs (5 to 12 atoms): 13 to 18 s each on 16 vCPUs (AMD EPYC).", "r²SCAN+rVV10 relaxation of a slab in our DFT code, 3 runs (40 to 124 atoms): 105 to 890 s each on 16 vCPUs (AMD EPYC, Intel Xeon).", "r²SCAN+rVV10 single point of a slab in our DFT code, 3 runs (40 to 124 atoms): 27 to 400 s each on 16 vCPUs (AMD EPYC, Intel Xeon).", "structure search with the learned potential PET-MAD and D3 (124 atoms): 374 s on 16 vCPUs (AMD EPYC).", "r²SCAN+rVV10 single point of a slab in our DFT code, 2 runs (124 atoms): 177 to 345 s each on 16 vCPUs (Intel Xeon).", "r²SCAN+rVV10 single point of a slab in our DFT code, 3 runs (40 to 84 atoms): 56 to 148 s each on 8 vCPUs (Intel Xeon).", "potentials and band edges of a bulk crystal in our DFT code, in r²SCAN+rVV10, 2 runs (5 to 12 atoms): 4 to 10 s each on 16 vCPUs (Intel Xeon).", "r²SCAN+rVV10 relaxation of a slab in our DFT code (124 atoms): 142 s on 32 vCPUs (AMD EPYC).", "r²SCAN+rVV10 relaxation of a slab in our DFT code (40 atoms): 70 s on 16 vCPUs (Intel Xeon).", "energies of bare slabs, with their faces cut and relaxed, in the learned potential PET-MAD with D3 (40 atoms): 24 s on 4 vCPUs (Intel Xeon).", "HSE06 band edges of BaZnO₂, at listed points and over the zone, in our DFT code (12 atoms): 17 s on 16 vCPUs (AMD EPYC).", "HSE06 band edges of RbGeI₃, at listed points and over the zone, in our DFT code (5 atoms): 13 s on 16 vCPUs (Intel Xeon)."]}